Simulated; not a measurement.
{"formula": "La2Ni3AlSn4", "space_group": "P-4m2", "property": "Bader charges", "method": {"name": "r²SCAN, with Bader's analysis of the density", "program": "our DFT code", "known_error": "In our tests on over 100 crystals, our DFT code's and VASP's mean charges of an element differed by 0.01 e in the median, and by about 0.3 e at most, in perchlorates, where our DFT code's match a calculation with all the electrons."}, "notes": ["Sites are numbered by element in the order of the structure's list, and are given only where an element's atoms differ by 0.05 e or more.", "A Bader charge is not an oxidation state: in a salt it's usually smaller, and in an alloy it also counts how the atoms share the space.", "Our own script averages the atoms' charges, and gives any maximum of the density on a bond between two like atoms of a non-metal or metalloid to those atoms.", "Electrons between the atoms, as in an electride, count as an atom's unless the density has a maximum there.", "The values leave out spin–orbit coupling."], "structure": {"cell": {"a": 4.418, "c": 10.777}, "sites": [["La", "2g", 0, 0.5, 0.2554], ["Ni", "1a", 0, 0, 0], ["Ni", "2g", 0, 0.5, 0.6227], ["Al", "1b", 0.5, 0.5, 0], ["Sn", "1c", 0.5, 0.5, 0.5], ["Sn", "1d", 0, 0, 0.5], ["Sn", "2g", 0, 0.5, 0.8569]], "relaxed_in": "r²SCAN", "starting_structure": "a guess, made by putting other elements into a known structure and scaling its cell"}, "values": {"mean_charges_e": {"La": 1.49, "Ni": -0.62, "Al": 1.2, "Sn": -0.58}, "charges_of_unlike_sites_e": {"Ni1": -0.48, "Ni2": -0.69, "Sn1": -0.09, "Sn2": -0.08, "Sn3": -1.07}, "mean_basin_volumes_Å3": {"La": 22.8, "Ni": 17.1, "Al": 12.0, "Sn": 25.3}}, "ground_state": {"method": "r²SCAN", "program": "our DFT code", "energy_above_hull_meV_per_atom": 126, "magnetic_order": "none"}, "run_times": {"this_property": ["Our DFT code, r²SCAN single point with Bader charges (10 atoms, 432 k-points): 53 s on 4 vCPUs (AMD EPYC)."]}}